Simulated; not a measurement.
{"formula": "Cs2BaP4O12", "space_group": "I-4", "property": "effective masses", "method": {"name": "r²SCAN without spin–orbit coupling or phonons, as the bare bands' conductivity masses, averaged over each edge's carriers at 300 K", "program": "The DFT code and BoltzTraP2 26.3.1", "known_error": "We have no test on bands as narrow as its holes', whose masses depend strongly on the functional, and whose real carriers often hop as small polarons, while in our tests the electrons' masses of 12 semiconductors were 8% off HSE06's."}, "notes": ["A carrier's mass is the harmonic mean over directions.", "The distance to the next band is the least at one k-point, among the states within 0.1 eV of the edge.", "A density-of-states mass gives the effective density of states at 300 K, and can lie under the conductivity mass where a band isn't parabolic.", "Coordinates of k are in the reciprocal axes of the conventional cell.", "The remaining notes are on the crystal's structure and ground state.", "The gap in r²SCAN is typically 20 to 30% too narrow, by our tests."], "structure": {"cell": {"a": 7.94, "c": 10.88}, "sites": [["Cs", "4e", 0, 0, 0.175], ["Ba", "2c", 0, 0.5, 0.25], ["P", "8g", 0.157, 0.2038, 0.5247], ["O", "8g", 0.0401, 0.8149, 0.5616], ["O", "8g", 0.1462, 0.6833, 0.0544], ["O", "8g", 0.1849, 0.7493, 0.3576]], "relaxed_in": "r²SCAN", "starting_structure": "a guess, made by putting other elements into a known structure and scaling its cell"}, "values": {"electron_mass_mₑ": 0.54, "electron_masses_by_direction_mₑ": {"in the ab plane": 0.53, "along c": 0.56}, "electron_density_of_states_mass_mₑ": 0.53, "effective_density_of_conduction_states_at_300_K_per_cm3": 9.7e+18, "conduction_bottom_at": "Γ", "distance_to_the_next_conduction_band_eV": 1.06, "hole_mass_mₑ": 41, "hole_masses_by_direction_mₑ": {"in the ab plane": 40, "along c": 43}, "hole_density_of_states_mass_mₑ": 35, "effective_density_of_valence_states_at_300_K_per_cm3": 5.1e+21, "valence_top_at": "near k = (0.44, 0.17, 0.42)", "distance_to_the_next_valence_band_eV": 0.0}, "ground_state": {"method": "r²SCAN", "program": "dft", "energy_above_hull_meV_per_atom": 0, "magnetic_order": "none"}, "run_times": {"this_property": ["r²SCAN single point with band energies, 2 runs (19 atoms, 3×3×3 k-mesh): 10 s (bands at 1 k-point) and 30 s (bands at 26 k-points) on 4 vCPUs (Intel Xeon).", "r²SCAN single point with band energies, 4 runs (19 atoms, 3×3×3 k-mesh): from 9 s (bands at 76 k-points) to 41 s (bands at 320 k-points) on 16 vCPUs, summing to 98 s.", "BoltzTraP2, band interpolation and Boltzmann transport (19 atoms, 9 bands, 206 irreducible k-points): 5 s on 4 vCPUs (AMD EPYC).", "Together these used 29 vCPU-minutes."]}}